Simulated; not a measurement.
{"material": "P4/mbm V₃B₂(100) on P-42₁m BaS₃(100)", "family": "metals on semiconductors and insulators", "design": {"substrate": "BaS3", "film": "V3B2", "fit": 1}, "method": "One abrupt interface between two stoichiometric slabs in vacuum, at 0 K, with the film strained to the substrate. Indices are on the axes of each space group's standard setting. Each crystal was relaxed beforehand in r²SCAN+rVV10 in VASP. The learned potential PET-MAD ranked its faces and endings, and with D3 chose the arrangement, and but for magnetic metals and some other magnets set the film's thinning and inner displacements and each slab's far face, which DFT holds as they are. r²SCAN+rVV10 in our DFT code (PAW, 480 eV, dipole correction) relaxed up to 6 Å on each side of the interface, and the same atoms of each slab alone, for up to three pairs of endings. The values are those of the pair with the highest work of separation less the cost of its two cuts, which is the potential's less what the bare slabs gain in DFT. Band edges are those of the unstrained bulk crystals in HSE06, plus any spin–orbit shift from r²SCAN in VASP, lined up by the atoms' potentials in each slab's middle, and followed to the interface along any field there.", "check_against_measurements": {"summary": "The barriers were compared with published measurements on 249 pairs, whatever face was measured and with a pair's two barriers related by its measured gap, and were 0.45 eV off for electrons and 0.53 for holes (root mean square), with the largest misses on wide gaps. Their differences between two substrates under one metal beat predicting none, though for electrons only narrowly without the gaps of over 5 eV, but those between two metals on one substrate didn't: they were 0.44 eV off against 0.38, though 70% of those measured at 0.2 eV or more had the right sign. The works were compared with those of 62 pairs, mostly from liquid drops on ceramics or glass and then raised by 28% (the median by which the solid metals' calculated surface energies exceed their liquids' measured surface tensions), and were 0.76 J/m² too high on average, most of all on nitrides, SiC and diamond, and their differences were worse than predicting none (1.04 against 0.54 J/m²). The dipole is unchecked. Where two metals' barriers were calculated to differ by 0.65 eV or more, the measured difference was typically a third of that, so a ranking of metals is the calculation's, and may not hold in real contacts. The 25 electron barriers that were calculated at 0.6 eV or less, with 1.5 eV or more for holes, were 0.5 eV too low on average. About a fifth of the library was added after this comparison: most of its magnets, ordered alloys and semimetals, every crystal of over 24 atoms, and those with Pr, Nd or a noble gas. Eleven electron barriers with those metals, seven of them Cr's, were then 0.77 eV off, or 0.43 without Cr on BN, which was 2.2 eV too low. Three more were stopped unfinished.", "properties": {"electron barrier": {"bar": "missed, with an error in a change of substrate of 0.63 eV, against a bar of 0.40 and 1.31 for predicting no change", "least_change_taken_as_resolved": "0.65 eV"}, "hole barrier": {"bar": "missed, with an error in a change of substrate of 0.80 eV, against a bar of 0.40 and 1.71 for predicting no change", "least_change_taken_as_resolved": "0.8 eV"}}, "failed": {"a barrier's change between two metals on one substrate": "an error of 0.44 eV, against a bar of 0.40 and 0.38 for predicting no change", "work of separation": "an error in a change of 1.04 J/m², against a bar of 0.45 and 0.54 for predicting no change"}}, "known_limit": "Against measurements of liquid metals on crystals with a gap, this method's works of separation did worse than predicting no change. They are those of ideal, clean faces, and can be many times the measured ones, above all on diamond, SiC and nitrides.", "warnings": ["Nothing tests how far the two crystals would react in time, or whether this interface could be grown. Other faces, endings or oxygen contents can give very different values."], "caution": "Some of these results are doubtful; see the notes after them.", "substrate": {"formula": "BaS3", "space_group": "P-42_1m", "lattice_lengths_A": [6.869, 6.869, 4.164], "face": "(100)", "cells_in_the_ending": 1, "outer_planes_before_relaxing": "S, BaS at 1.2 Å, S at 2.5 Å", "on_the_relaxed_bare_face": "each element's outermost atom lies at a depth of 0.0 Å for S and 1.5 Å for Ba", "hse06_gap_eV": 2.45, "r2scan_rvv10_gap_without_spin_orbit_coupling_eV": 1.77, "spin_orbit_coupling_included": true, "bare_ionisation_energy_eV": 5.89, "bare_electron_affinity_eV": 3.44}, "film": {"formula": "V3B2", "space_group": "P4/mbm", "lattice_lengths_A": [5.698, 5.698, 3.003], "face": "(100)", "cells_in_the_ending": 1, "outer_planes_before_relaxing": "V, B at 0.6 Å, V at 1.0 Å, V at 1.8 Å", "on_the_relaxed_bare_face": "each element's outermost atom lies at a depth of 0.0 Å for V and 0.7 Å for B", "note": "The lattice lengths are the unstrained crystal's, and the bare levels the strained film's.", "bare_work_function_eV": 3.55}, "fit": "7 cells of V₃B₂(100) on 4 of BaS₃(100), with [01-2] along [01-1], in 114.4 Å² and 236 atoms; the film is strained by +0.2% and −4.7% in the plane and +1.0% along its normal", "values": {"electron_barrier_eV": 0.67, "hole_barrier_eV": 1.78, "work_of_separation_J_per_m2": 3.46, "shortest_distance_across_A": 1.87, "interface_dipole_eV": -0.56}, "standard_errors": {}, "definitions": {"electron_barrier_eV": "The substrate's conduction edge less the Fermi level.", "hole_barrier_eV": "The Fermi level less the substrate's valence edge.", "work_of_separation_J_per_m2": "The energy to part the interface into two relaxed slabs, with the film still strained.", "shortest_distance_across_A": "The shortest distance between an atom of the substrate and one of the film.", "interface_dipole_eV": "How far joining raises the film's levels against the substrate's, from where a common vacuum level puts them."}, "search": ["the learned potential PET-MAD, with D3's dispersion, relaxed 48 placings of 3 pairs of endings, and has a work of separation of 3.51 J/m² for this one", "BaS₃ ends, before relaxing and in one cell of its face, in S, BaS at 1.2 Å, S at 2.5 Å", "V₃B₂ ends, before relaxing and in one cell of its face, in V, B at 0.6 Å, V at 1.0 Å, V at 1.8 Å"], "other_endings": ["in the same DFT with V₃B₂ ending in V, B at 0.4 Å, V at 1.0 Å, B at 1.6 Å, which ranks 0.13 J/m² behind: electron barrier 2.06 eV, hole barrier 0.39 eV, dipole −1.35 eV and work of separation 3.36 J/m², with a bare work function of 4.15 eV for V₃B₂ and B–S nearest across (its joined cell's furthest atom, of S, moved 2.48 Å; less sure, for a field in a slab, a rearranged joined cell and the start of a reaction or of mixing)"], "bonding": "shortest distance across 1.87 Å (B–S, the film's atom first); contacts within 1.17 times their covalent radii and 0.7 Å of both atoms' shortest: B–S 4.4 per nm² at 1.87–2.12 Å, V–S 21.9 per nm² at 2.24–2.58 Å", "structure": {"cell_A": [[4.164, 6.869, 0.0], [-12.491, 6.869, 0.0], [0.0, 0.0, 46.08]], "symbols": "S Ba S S S Ba S S S Ba S S S Ba S S S Ba S S S Ba S S S Ba S S S Ba S S S Ba S S S Ba S S S Ba S S S Ba S S S Ba S S S Ba S S S Ba S S S Ba S S S Ba S S S Ba S S S Ba S S S Ba S S S Ba S S S Ba S S S Ba S S S Ba S S B V V B V B V V B V B V V B V B V V B V B V V B V B V V B V B V V B V B V V B V B V V B V B V V B V B V V B V B V V B V B V V B V B V V B V B V V B V B V V B V B V V B V B V V B V B V V B V B V V B V B V V B V B V V B V B V V B V B V V B V B V V B V B V V B V B V V B V B V V B V", "substrate_atoms": 96, "positions_from_the_learned_potential_A": [[-6.19, 8.3, 6.97], [-8.35, 10.23, 8.44], [-5.07, 7.01, 8.11], [-10.35, 5.71, 9.36], [-6.34, 9.04, 10.51], [-8.36, 6.82, 11.67], [-7.47, 10.28, 11.74], [-6.34, 11.53, 12.93], [-6.15, 8.1, 13.9], [-8.33, 10.3, 15.13], [-5.03, 6.87, 15.13], [-6.15, 12.51, 16.37], [-6.34, 9.07, 17.34], [-8.33, 6.87, 18.57], [-7.46, 10.3, 18.57], [-6.34, 11.53, 19.8], [-6.15, 8.1, 20.77], [-8.24, 10.23, 21.98], [-5.12, 6.71, 21.94], [-10.23, 5.72, 23.36], [-6.25, 9.26, 24.13], [-8.32, 7.55, 25.21], [-8.29, 10.31, 27.25], [-10.84, 6.83, 28.03], [-2.03, 8.3, 6.97], [-4.18, 10.23, 8.44], [-0.91, 7.01, 8.11], [-6.19, 5.71, 9.36], [-2.18, 9.04, 10.51], [-4.19, 6.82, 11.67], [-3.31, 10.28, 11.74], [-6.34, 4.67, 12.93], [-1.99, 8.1, 13.9], [-4.16, 10.3, 15.13], [-0.86, 6.87, 15.13], [-6.15, 5.64, 16.37], [-2.18, 9.07, 17.34], [-4.16, 6.87, 18.57], [-3.3, 10.3, 18.57], [-6.34, 4.67, 19.8], [-1.99, 8.1, 20.77], [-4.28, 10.39, 21.93], [-0.86, 6.85, 22.02], [-6.24, 5.53, 23.29], [-3.22, 9.87, 26.31], [-4.26, 7.21, 24.94], [-4.89, 11.17, 26.6], [-6.51, 6.24, 27.69], [-10.36, 8.3, 6.97], [-0.02, 3.36, 8.44], [-9.24, 7.01, 8.11], [2.14, 5.71, 9.36], [-10.5, 9.04, 10.51], [-8.36, 13.69, 11.67], [0.86, 3.41, 11.74], [1.99, 4.67, 12.93], [-10.31, 8.1, 13.9], [-0.0, 3.43, 15.13], [-9.19, 6.87, 15.13], [2.18, 5.64, 16.37], [-10.5, 9.07, 17.34], [0.0, 0.0, 18.57], [0.86, 3.43, 18.57], [1.99, 4.67, 19.8], [-10.31, 8.1, 20.77], [0.03, 3.49, 21.81], [-9.15, 6.93, 22.04], [2.36, 5.54, 23.16], [1.83, 3.08, 24.69], [0.06, 0.61, 24.83], [1.22, 2.97, 26.82], [2.86, 6.42, 27.2], [-2.03, 1.43, 6.97], [-4.18, 3.36, 8.44], [3.26, 7.01, 8.11], [-2.03, 5.71, 9.36], [-2.18, 2.17, 10.51], [-0.03, 6.82, 11.67], [-3.31, 3.41, 11.74], [-2.18, 4.67, 12.93], [-1.99, 1.23, 13.9], [-4.16, 3.43, 15.13], [3.3, 6.87, 15.13], [-1.99, 5.64, 16.37], [-2.18, 2.2, 17.34], [-0.0, 6.87, 18.57], [-3.3, 3.43, 18.57], [-2.18, 4.67, 19.8], [-1.99, 1.23, 20.77], [-4.14, 3.39, 21.94], [3.38, 6.85, 21.88], [-1.98, 5.59, 23.29], [-2.71, 2.12, 24.69], [0.29, 6.02, 25.52], [-3.53, 2.18, 26.67], [-2.34, 5.5, 27.08], [-7.84, 12.09, 39.11], [-10.87, 6.96, 38.9], [3.13, 6.46, 38.15], [-9.43, 5.69, 37.72], [-7.32, 12.19, 37.05], [-9.4, 11.8, 36.48], [-10.06, 7.1, 36.06], [3.9, 6.6, 35.23], [-6.72, 12.29, 34.86], [2.5, 4.82, 34.22], [-7.92, 12.07, 33.57], [-10.81, 6.96, 33.21], [3.16, 6.46, 32.34], [-9.4, 5.7, 32.0], [-7.34, 12.19, 31.37], [-9.4, 11.77, 30.63], [-10.05, 7.1, 30.37], [3.86, 6.58, 29.42], [-6.7, 12.25, 29.3], [2.34, 4.53, 28.31], [-1.29, 7.18, 39.11], [-0.17, 8.92, 38.9], [-2.82, 8.43, 38.15], [1.27, 7.65, 37.72], [-0.78, 7.28, 37.05], [-2.85, 6.9, 36.48], [-3.52, 2.19, 36.06], [-2.05, 8.57, 35.23], [-0.18, 7.39, 34.86], [-3.45, 6.79, 34.22], [-1.37, 7.16, 33.58], [-0.1, 8.93, 33.22], [-2.78, 8.44, 32.38], [1.31, 7.64, 31.99], [-0.78, 7.26, 31.38], [-2.83, 6.92, 30.69], [-3.53, 2.19, 30.38], [-2.01, 8.6, 29.52], [-0.2, 7.35, 29.31], [-3.44, 6.88, 28.51], [-0.1, 1.29, 39.11], [1.02, 3.03, 38.9], [-1.63, 2.54, 38.15], [-10.03, 8.63, 37.72], [0.41, 1.39, 37.05], [-1.66, 1.01, 36.48], [1.84, 3.17, 36.06], [-0.86, 2.68, 35.23], [-11.48, 8.37, 34.86], [1.9, 7.77, 34.22], [-0.18, 1.27, 33.57], [1.09, 3.04, 33.21], [-1.6, 2.54, 32.36], [-10.0, 8.64, 31.99], [0.39, 1.36, 31.37], [-1.68, 1.01, 30.65], [1.82, 3.13, 30.36], [-0.87, 2.68, 29.48], [-11.53, 8.35, 29.31], [1.66, 7.87, 28.42], [-1.89, 10.13, 39.11], [-4.93, 5.0, 38.9], [-7.58, 4.5, 38.15], [-3.49, 3.73, 37.72], [-5.54, 3.35, 37.05], [-3.45, 9.84, 36.48], [-4.11, 5.14, 36.06], [-6.81, 4.64, 35.23], [-4.94, 3.46, 34.86], [-4.05, 9.73, 34.22], [-1.96, 10.11, 33.59], [-4.86, 5.01, 33.22], [-7.54, 4.52, 32.37], [-3.44, 3.74, 31.99], [-5.54, 3.35, 31.4], [-3.43, 9.86, 30.69], [-4.09, 5.16, 30.37], [-6.78, 4.65, 29.52], [-4.93, 3.51, 29.32], [-4.11, 9.82, 28.41], [-0.7, 4.24, 39.11], [0.43, 5.98, 38.9], [-2.23, 5.48, 38.15], [1.87, 4.71, 37.72], [-0.18, 4.34, 37.05], [-2.26, 3.95, 36.48], [1.24, 6.12, 36.06], [-1.45, 5.62, 35.23], [0.41, 4.44, 34.86], [-2.86, 3.84, 34.22], [-0.77, 4.22, 33.58], [0.49, 5.98, 33.21], [-2.19, 5.49, 32.36], [1.9, 4.7, 31.97], [-0.2, 4.31, 31.37], [-2.26, 3.96, 30.65], [1.23, 6.09, 30.35], [-1.45, 5.63, 29.43], [0.4, 4.43, 29.3], [-3.05, 3.71, 28.36], [-6.65, 6.2, 39.11], [-5.52, 7.94, 38.9], [-8.17, 7.45, 38.15], [-4.08, 6.67, 37.72], [-6.13, 6.3, 37.05], [-8.21, 5.92, 36.48], [-4.71, 8.08, 36.06], [-7.4, 7.58, 35.23], [-5.53, 6.41, 34.86], [-8.8, 5.81, 34.22], [-6.72, 6.19, 33.58], [-5.45, 7.95, 33.22], [-8.14, 7.46, 32.36], [-4.04, 6.68, 32.0], [-6.13, 6.31, 31.36], [-8.19, 5.93, 30.67], [-4.68, 8.11, 30.37], [-7.38, 7.62, 29.49], [-5.46, 6.45, 29.25], [-8.79, 5.74, 28.39], [-7.24, 9.14, 39.11], [-6.11, 10.88, 38.9], [-8.77, 10.39, 38.15], [-4.68, 9.61, 37.72], [-6.73, 9.24, 37.05], [-8.8, 8.86, 36.48], [-5.3, 11.02, 36.06], [-8.0, 10.53, 35.23], [-6.13, 9.35, 34.86], [-9.4, 8.75, 34.22], [-7.32, 9.13, 33.58], [-6.05, 10.89, 33.22], [-8.73, 10.4, 32.35], [-4.63, 9.63, 32.0], [-6.73, 9.24, 31.4], [-8.79, 8.86, 30.65], [-5.29, 11.04, 30.36], [-7.93, 10.5, 29.49], [-6.07, 9.34, 29.34], [-9.59, 8.79, 28.35]], "relaxed_positions_A": [[-6.19, 8.3, 6.97], [-8.35, 10.23, 8.44], [-5.07, 7.01, 8.11], [-10.35, 5.71, 9.36], [-6.34, 9.04, 10.51], [-8.36, 6.82, 11.67], [-7.47, 10.28, 11.74], [-6.34, 11.53, 12.93], [-6.15, 8.1, 13.9], [-8.33, 10.3, 15.13], [-5.03, 6.87, 15.13], [-6.15, 12.51, 16.37], [-6.34, 9.07, 17.34], [-8.33, 6.87, 18.57], [-7.46, 10.3, 18.57], [-6.34, 11.53, 19.8], [-6.15, 8.1, 20.77], [-8.29, 10.2, 22.09], [-5.1, 6.73, 21.94], [-10.23, 5.69, 23.32], [-6.21, 9.21, 24.13], [-8.38, 7.59, 25.19], [-8.42, 10.28, 27.21], [-10.76, 6.82, 28.06], [-2.03, 8.3, 6.97], [-4.18, 10.23, 8.44], [-0.91, 7.01, 8.11], [-6.19, 5.71, 9.36], [-2.18, 9.04, 10.51], [-4.19, 6.82, 11.67], [-3.31, 10.28, 11.74], [-6.34, 4.67, 12.93], [-1.99, 8.1, 13.9], [-4.16, 10.3, 15.13], [-0.86, 6.87, 15.13], [-6.15, 5.64, 16.37], [-2.18, 9.07, 17.34], [-4.16, 6.87, 18.57], [-3.3, 10.3, 18.57], [-6.34, 4.67, 19.8], [-1.99, 8.1, 20.77], [-4.29, 10.34, 21.99], [-0.85, 6.85, 22.0], [-6.23, 5.55, 23.26], [-3.19, 9.92, 26.29], [-4.29, 7.15, 25.08], [-4.88, 11.2, 26.58], [-6.48, 6.28, 27.71], [-10.36, 8.3, 6.97], [-0.02, 3.36, 8.44], [-9.24, 7.01, 8.11], [2.14, 5.71, 9.36], [-10.5, 9.04, 10.51], [-8.36, 13.69, 11.67], [0.86, 3.41, 11.74], [1.99, 4.67, 12.93], [-10.31, 8.1, 13.9], [0.0, 3.43, 15.13], [-9.19, 6.87, 15.13], [2.18, 5.64, 16.37], [-10.5, 9.07, 17.34], [0.0, 0.0, 18.57], [0.86, 3.43, 18.57], [1.99, 4.67, 19.8], [-10.31, 8.1, 20.77], [0.08, 3.47, 21.87], [-9.16, 6.9, 22.0], [2.36, 5.49, 23.14], [1.81, 2.93, 24.39], [0.08, 0.62, 24.83], [0.87, 3.04, 28.04], [2.89, 6.52, 27.24], [-2.03, 1.43, 6.97], [-4.18, 3.36, 8.44], [3.26, 7.01, 8.11], [-2.03, 5.71, 9.36], [-2.18, 2.17, 10.51], [-0.03, 6.82, 11.67], [-3.31, 3.41, 11.74], [-2.18, 4.67, 12.93], [-1.99, 1.23, 13.9], [-4.16, 3.43, 15.13], [3.3, 6.87, 15.13], [-1.99, 5.64, 16.37], [-2.18, 2.2, 17.34], [0.0, 6.87, 18.57], [-3.3, 3.43, 18.57], [-2.18, 4.67, 19.8], [-1.99, 1.23, 20.77], [-4.12, 3.38, 21.97], [3.37, 6.86, 21.89], [-1.97, 5.63, 23.29], [-2.74, 2.09, 24.66], [0.34, 5.94, 25.55], [-3.63, 2.14, 26.66], [-2.3, 5.45, 27.11], [-7.82, 12.09, 39.18], [-10.86, 6.96, 38.96], [3.14, 6.47, 38.21], [-9.42, 5.7, 37.79], [-7.31, 12.19, 37.11], [-9.38, 11.81, 36.55], [-10.05, 7.11, 36.12], [3.91, 6.61, 35.3], [-6.71, 12.3, 34.92], [2.51, 4.83, 34.28], [-7.9, 12.08, 33.64], [-10.8, 6.97, 33.28], [3.17, 6.47, 32.41], [-9.39, 5.7, 32.05], [-7.33, 12.18, 31.43], [-9.38, 11.79, 30.71], [-10.06, 7.1, 30.44], [3.87, 6.59, 29.51], [-6.7, 12.25, 29.29], [2.53, 4.67, 28.45], [-1.28, 7.19, 39.18], [-0.15, 8.93, 38.96], [-2.81, 8.43, 38.21], [1.28, 7.66, 37.79], [-0.77, 7.28, 37.11], [-2.84, 6.9, 36.55], [-3.5, 2.2, 36.12], [-2.04, 8.57, 35.3], [-0.17, 7.39, 34.92], [-3.44, 6.79, 34.28], [-1.36, 7.17, 33.66], [-0.09, 8.93, 33.29], [-2.76, 8.45, 32.44], [1.32, 7.65, 32.05], [-0.79, 7.28, 31.47], [-2.82, 6.92, 30.77], [-3.54, 2.21, 30.45], [-2.01, 8.6, 29.58], [-0.2, 7.37, 29.38], [-3.37, 6.84, 28.59], [-0.09, 1.3, 39.18], [1.04, 3.04, 38.96], [-1.62, 2.54, 38.21], [-10.02, 8.64, 37.79], [0.42, 1.4, 37.11], [-1.65, 1.02, 36.55], [1.85, 3.18, 36.12], [-0.85, 2.68, 35.3], [-11.47, 8.37, 34.92], [1.91, 7.77, 34.28], [-0.17, 1.28, 33.64], [1.1, 3.04, 33.27], [-1.58, 2.55, 32.42], [-9.99, 8.63, 32.05], [0.39, 1.38, 31.41], [-1.68, 1.0, 30.72], [1.86, 3.15, 30.42], [-0.91, 2.68, 29.57], [-11.53, 8.36, 29.3], [1.66, 7.96, 28.48], [-1.88, 10.13, 39.18], [-4.91, 5.0, 38.96], [-7.57, 4.51, 38.21], [-3.47, 3.73, 37.79], [-5.52, 3.36, 37.11], [-3.44, 9.85, 36.55], [-4.1, 5.14, 36.12], [-6.79, 4.65, 35.3], [-4.93, 3.47, 34.92], [-4.03, 9.74, 34.28], [-1.95, 10.12, 33.66], [-4.85, 5.01, 33.29], [-7.53, 4.53, 32.43], [-3.44, 3.74, 32.06], [-5.55, 3.37, 31.45], [-3.44, 9.86, 30.74], [-4.09, 5.17, 30.45], [-6.8, 4.64, 29.58], [-4.93, 3.54, 29.37], [-4.06, 9.82, 28.41], [-0.69, 4.24, 39.18], [0.44, 5.98, 38.96], [-2.21, 5.49, 38.21], [1.88, 4.71, 37.79], [-0.17, 4.34, 37.11], [-2.25, 3.96, 36.55], [1.25, 6.12, 36.12], [-1.44, 5.63, 35.3], [0.43, 4.45, 34.92], [-2.84, 3.85, 34.28], [-0.76, 4.22, 33.64], [0.51, 5.98, 33.28], [-2.17, 5.5, 32.43], [1.91, 4.7, 32.04], [-0.2, 4.33, 31.4], [-2.27, 3.97, 30.71], [1.23, 6.1, 30.42], [-1.47, 5.67, 29.53], [0.43, 4.46, 29.25], [-3.08, 3.65, 28.4], [-6.63, 6.21, 39.18], [-5.51, 7.95, 38.96], [-8.16, 7.45, 38.21], [-4.07, 6.68, 37.79], [-6.12, 6.3, 37.11], [-8.19, 5.92, 36.55], [-4.69, 8.09, 36.12], [-7.39, 7.59, 35.3], [-5.52, 6.41, 34.92], [-8.79, 5.81, 34.28], [-6.71, 6.19, 33.64], [-5.44, 7.96, 33.28], [-8.12, 7.46, 32.42], [-4.03, 6.69, 32.06], [-6.12, 6.31, 31.4], [-8.2, 5.93, 30.74], [-4.66, 8.11, 30.45], [-7.39, 7.6, 29.57], [-5.44, 6.46, 29.25], [-8.75, 5.72, 28.46], [-7.23, 9.15, 39.18], [-6.1, 10.89, 38.96], [-8.76, 10.39, 38.21], [-4.66, 9.62, 37.79], [-6.71, 9.25, 37.11], [-8.79, 8.87, 36.55], [-5.29, 11.03, 36.12], [-7.98, 10.53, 35.3], [-6.12, 9.35, 34.92], [-9.39, 8.75, 34.28], [-7.31, 9.13, 33.64], [-6.04, 10.9, 33.28], [-8.72, 10.4, 32.42], [-4.62, 9.64, 32.06], [-6.72, 9.23, 31.44], [-8.79, 8.85, 30.74], [-5.29, 11.04, 30.41], [-7.94, 10.49, 29.57], [-6.02, 9.3, 29.34], [-9.43, 8.72, 28.47]], "largest_force_eV_per_A": 0.051}, "notes_on_the_results": {"warnings": ["The joined cell has rearranged, moving an atom of S in BaS₃ by 2.6 Å, and another search could end elsewhere.", "The crystals have begun to react or mix, and the values include that. These atoms have lost at least half of their shortest bonds to their own crystal, and are bonded to the other: 5 S of BaS₃ (from S to V) and 3 S of BaS₃ (from S to B)."]}, "run_times": ["structure search with the learned potential PET-MAD and D3 (236 atoms): 907 s on 16 vCPUs (AMD EPYC).", "r²SCAN+rVV10 potentials and edges of a bulk crystal in our DFT code (8 atoms): 10 s on 16 vCPUs (Intel Xeon).", "HSE06 band edges of a bulk crystal in our DFT code (8 atoms): 15 s on 16 vCPUs (Intel Xeon).", "r²SCAN+rVV10 relaxation of a slab in our DFT code, 5 runs (96 to 236 atoms): 81 to 1,930 s each on 16 vCPUs (AMD EPYC, Intel Xeon).", "r²SCAN+rVV10 single point of a slab in our DFT code, 5 runs (96 to 236 atoms): 42 to 636 s each on 16 vCPUs (AMD EPYC)."]}